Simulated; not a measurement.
{"material": "P4₂/n Zr₃Ge(100) on Pbca PdS₂(001)", "family": "metals on semiconductors and insulators", "design": {"substrate": "PdS2", "film": "Zr3Ge", "fit": 1}, "method": "One abrupt interface between two stoichiometric slabs in vacuum, at 0 K, with the film strained to the substrate. Indices are on the axes of each space group's standard setting. Each crystal was relaxed beforehand in r²SCAN+rVV10 in VASP. The learned potential PET-MAD ranked its faces and endings, and with D3 chose the arrangement, and but for magnetic metals and some other magnets set the film's thinning and inner displacements and each slab's far face, which DFT holds as they are. r²SCAN+rVV10 in our DFT code (PAW, 480 eV, dipole correction) relaxed up to 6 Å on each side of the interface, and the same atoms of each slab alone, for up to three pairs of endings. The values are those of the pair with the highest work of separation less the cost of its two cuts, which is the potential's less what the bare slabs gain in DFT. Band edges are those of the unstrained bulk crystals in HSE06, plus any spin–orbit shift from r²SCAN in VASP, lined up by the atoms' potentials in each slab's middle, and followed to the interface along any field there.", "check_against_measurements": {"summary": "The barriers were compared with published measurements on 249 pairs, whatever face was measured and with a pair's two barriers related by its measured gap, and were 0.45 eV off for electrons and 0.53 for holes (root mean square), with the largest misses on wide gaps. Their differences between two substrates under one metal beat predicting none, though for electrons only narrowly without the gaps of over 5 eV, but those between two metals on one substrate didn't: they were 0.44 eV off against 0.38, though 70% of those measured at 0.2 eV or more had the right sign. The works were compared with those of 62 pairs, mostly from liquid drops on ceramics or glass and then raised by 28% (the median by which the solid metals' calculated surface energies exceed their liquids' measured surface tensions), and were 0.76 J/m² too high on average, most of all on nitrides, SiC and diamond, and their differences were worse than predicting none (1.04 against 0.54 J/m²). The dipole is unchecked. Where two metals' barriers were calculated to differ by 0.65 eV or more, the measured difference was typically a third of that, so a ranking of metals is the calculation's, and may not hold in real contacts. The 25 electron barriers that were calculated at 0.6 eV or less, with 1.5 eV or more for holes, were 0.5 eV too low on average. About a fifth of the library was added after this comparison: most of its magnets, ordered alloys and semimetals, every crystal of over 24 atoms, and those with Pr, Nd or a noble gas. Eleven electron barriers with those metals, seven of them Cr's, were then 0.77 eV off, or 0.43 without Cr on BN, which was 2.2 eV too low. Three more were stopped unfinished.", "properties": {"electron barrier": {"bar": "missed, with an error in a change of substrate of 0.63 eV, against a bar of 0.40 and 1.31 for predicting no change", "least_change_taken_as_resolved": "0.65 eV"}, "hole barrier": {"bar": "missed, with an error in a change of substrate of 0.80 eV, against a bar of 0.40 and 1.71 for predicting no change", "least_change_taken_as_resolved": "0.8 eV"}}, "failed": {"a barrier's change between two metals on one substrate": "an error of 0.44 eV, against a bar of 0.40 and 0.38 for predicting no change", "work of separation": "an error in a change of 1.04 J/m², against a bar of 0.45 and 0.54 for predicting no change"}}, "known_limit": "Against measurements of liquid metals on crystals with a gap, this method's works of separation did worse than predicting no change. They are those of ideal, clean faces, and can be many times the measured ones, above all on diamond, SiC and nitrides.", "warnings": ["Only those faces of Zr₃Ge that have small cells were tried, so it may have one of lower energy.", "Nothing tests how far the two crystals would react in time, or whether this interface could be grown. Other faces, endings or oxygen contents can give very different values."], "caution": "Some of these results are doubtful; see the notes after them.", "substrate": {"formula": "PdS2", "space_group": "Pbca", "lattice_lengths_A": [5.48, 5.559, 7.543], "face": "(001)", "cells_in_the_ending": 1, "outer_planes_before_relaxing": "S₂, Pd₂ at 0.6 Å, S₂ at 1.2 Å", "on_the_relaxed_bare_face": "each element's outermost atom lies at a depth of 0.0 Å for S and 0.7 Å for Pd", "hse06_gap_eV": 0.91, "r2scan_rvv10_gap_without_spin_orbit_coupling_eV": 0.12, "spin_orbit_coupling_included": true, "bare_ionisation_energy_eV": 5.36, "bare_electron_affinity_eV": 4.45}, "film": {"formula": "Zr3Ge", "space_group": "P4_2/n", "lattice_lengths_A": [11.079, 11.079, 5.46], "face": "(100)", "cells_in_the_ending": 1, "outer_planes_before_relaxing": "Zr₂, Zr at 0.6 Å, ZrGe at 1.2 Å, Zr at 1.5 Å", "on_the_relaxed_bare_face": "each element's outermost atom lies at a depth of 0.0 Å for Zr and 1.0 Å for Ge", "note": "The lattice lengths are the unstrained crystal's, and the bare levels the strained film's.", "bare_work_function_eV": 3.45}, "fit": "1 cell of Zr₃Ge(100) on 2 of PdS₂(001), with [001] along [100], in 60.9 Å² and 120 atoms; the film is strained by +0.4% and +0.4% in the plane and −0.2% along its normal", "values": {"electron_barrier_eV": 0.33, "hole_barrier_eV": 0.58, "work_of_separation_J_per_m2": 4.25, "shortest_distance_across_A": 2.42, "interface_dipole_eV": -1.33}, "standard_errors": {"electron_barrier_eV": 0.2, "hole_barrier_eV": 0.2, "interface_dipole_eV": 0.2}, "definitions": {"electron_barrier_eV": "The substrate's conduction edge less the Fermi level.", "hole_barrier_eV": "The Fermi level less the substrate's valence edge.", "work_of_separation_J_per_m2": "The energy to part the interface into two relaxed slabs, with the film still strained.", "shortest_distance_across_A": "The shortest distance between an atom of the substrate and one of the film.", "interface_dipole_eV": "How far joining raises the film's levels against the substrate's, from where a common vacuum level puts them.", "standard_errors": "Rough allowances for tied endings, a field in a slab, charge in r²SCAN's bands or a semimetal's gap on the k-mesh. They aren't statistical, and leave out the method's own error."}, "search": ["the learned potential PET-MAD, with D3's dispersion, relaxed 48 placings of 3 pairs of endings, and has a work of separation of 4.27 J/m² for this one", "PdS₂ ends, before relaxing and in one cell of its face, in S₂, Pd₂ at 0.6 Å, S₂ at 1.2 Å", "Zr₃Ge ends, before relaxing and in one cell of its face, in Zr₂, Zr at 0.6 Å, ZrGe at 1.2 Å, Zr at 1.5 Å"], "other_endings": [], "bonding": "shortest distance across 2.42 Å (Ge–Pd, the film's atom first); contacts within 1.17 times their covalent radii and 0.7 Å of both atoms' shortest: Ge–Pd 1.6 per nm² at 2.42 Å, Zr–S 32.8 per nm² at 2.45–2.98 Å, Zr–Pd 6.6 per nm² at 2.83–3.03 Å", "structure": {"cell_A": [[5.48, 0.0, 0.0], [0.0, 11.118, 0.0], [0.0, 0.0, 51.2]], "symbols": "S S Pd Pd S S S S Pd Pd S S S S Pd Pd S S S S Pd Pd S S S S Pd Pd S S S S Pd Pd S S S S Pd Pd S S S S Pd Pd S S S S Pd Pd S S S S Pd Pd S S S S Pd Pd S S S S Pd Pd S S Ge Zr Zr Ge Zr Zr Zr Zr Ge Zr Zr Ge Zr Zr Zr Zr Ge Zr Zr Ge Zr Zr Zr Zr Ge Zr Zr Ge Zr Zr Zr Zr Ge Zr Zr Ge Zr Zr Zr Zr Ge Zr Zr Ge Zr Zr Zr Zr", "substrate_atoms": 72, "positions_from_the_learned_potential_A": [[4.91, 4.93, 6.9], [3.31, 2.15, 6.9], [2.75, 11.1, 7.54], [5.47, 2.76, 7.55], [0.58, 0.6, 8.13], [2.16, 3.38, 8.13], [3.32, 0.61, 10.64], [4.9, 3.39, 10.64], [0.0, 0.0, 11.25], [2.74, 2.78, 11.25], [2.17, 4.95, 11.87], [0.57, 2.17, 11.87], [4.91, 4.95, 14.4], [3.31, 2.17, 14.4], [2.74, 0.0, 15.02], [0.0, 2.78, 15.02], [0.57, 0.61, 15.64], [2.17, 3.39, 15.64], [3.31, 0.61, 18.17], [4.91, 3.39, 18.17], [0.0, 0.0, 18.79], [2.74, 2.78, 18.79], [2.17, 4.95, 19.41], [0.57, 2.17, 19.41], [4.91, 4.95, 21.95], [3.31, 2.17, 21.95], [2.75, 11.12, 22.62], [5.48, 2.8, 22.56], [0.56, 0.67, 23.22], [2.17, 3.37, 23.2], [4.05, 0.12, 27.47], [4.88, 2.89, 26.2], [5.15, 0.58, 25.45], [3.11, 3.14, 27.81], [2.05, 4.82, 26.42], [1.22, 1.6, 28.4], [4.91, 10.48, 6.9], [3.31, 7.71, 6.9], [2.75, 5.54, 7.54], [5.47, 8.32, 7.55], [0.58, 6.16, 8.13], [2.16, 8.94, 8.13], [3.32, 6.17, 10.64], [4.9, 8.95, 10.64], [0.0, 5.56, 11.25], [2.74, 8.34, 11.25], [2.17, 10.51, 11.87], [0.57, 7.73, 11.87], [4.91, 10.51, 14.4], [3.31, 7.73, 14.4], [2.74, 5.56, 15.02], [0.0, 8.34, 15.02], [0.57, 6.17, 15.64], [2.17, 8.95, 15.64], [3.31, 6.17, 18.17], [4.91, 8.95, 18.17], [0.0, 5.56, 18.79], [2.74, 8.34, 18.79], [2.17, 10.51, 19.41], [0.57, 7.73, 19.41], [4.91, 10.51, 21.95], [3.31, 7.73, 21.95], [2.74, 5.54, 22.55], [5.47, 8.33, 22.63], [0.57, 6.14, 23.22], [2.2, 8.93, 23.24], [3.38, 5.92, 25.31], [5.28, 9.39, 25.31], [0.01, 4.99, 25.3], [3.27, 8.23, 25.37], [2.08, 8.47, 27.32], [5.1, 6.46, 28.43], [0.66, 7.2, 44.3], [3.34, 7.93, 44.19], [3.32, 11.11, 43.68], [0.48, 0.76, 43.63], [1.85, 5.1, 43.01], [4.69, 3.05, 42.72], [0.75, 9.35, 42.6], [4.68, 6.4, 42.0], [3.54, 9.13, 41.78], [2.0, 1.97, 41.68], [4.77, 0.49, 40.89], [3.21, 4.43, 40.75], [2.02, 7.16, 40.58], [0.52, 4.29, 40.08], [2.16, 10.48, 39.7], [4.92, 8.4, 39.42], [0.86, 1.73, 38.97], [3.55, 2.47, 38.81], [3.55, 5.55, 38.22], [0.86, 6.3, 38.06], [4.95, 10.74, 37.61], [2.21, 8.65, 37.34], [0.5, 3.72, 36.97], [2.07, 0.84, 36.52], [3.19, 3.56, 36.25], [4.8, 7.55, 36.13], [1.99, 6.02, 35.37], [3.6, 10.02, 35.25], [4.72, 1.62, 34.98], [0.81, 9.86, 34.53], [4.58, 4.93, 34.16], [1.84, 2.84, 33.9], [0.47, 7.3, 33.43], [3.26, 8.03, 33.25], [3.23, 11.08, 32.62], [0.44, 0.7, 32.53], [1.94, 5.24, 32.12], [4.65, 3.12, 31.91], [0.8, 9.25, 31.4], [4.81, 6.36, 30.97], [3.62, 9.07, 30.64], [1.95, 2.14, 30.74], [4.77, 0.65, 29.82], [3.22, 4.39, 29.89], [2.1, 7.01, 29.31], [0.33, 4.01, 28.29], [2.11, 10.43, 28.81], [4.98, 8.87, 27.72]], "relaxed_positions_A": [[4.91, 4.93, 6.9], [3.31, 2.15, 6.9], [2.75, 11.1, 7.54], [5.47, 2.76, 7.55], [0.58, 0.6, 8.13], [2.16, 3.38, 8.13], [3.32, 0.61, 10.64], [4.9, 3.39, 10.64], [0.0, 0.0, 11.25], [2.74, 2.78, 11.25], [2.17, 4.95, 11.87], [0.57, 2.17, 11.87], [4.91, 4.95, 14.4], [3.31, 2.17, 14.4], [2.74, 0.0, 15.02], [0.0, 2.78, 15.02], [0.57, 0.61, 15.64], [2.17, 3.39, 15.64], [3.31, 0.61, 18.17], [4.91, 3.39, 18.17], [0.0, 0.0, 18.79], [2.74, 2.78, 18.79], [2.17, 4.95, 19.41], [0.57, 2.17, 19.41], [4.91, 4.95, 21.95], [3.31, 2.17, 21.95], [2.75, 11.11, 22.63], [5.48, 2.79, 22.53], [0.55, 0.67, 23.21], [2.16, 3.35, 23.18], [4.06, 0.1, 27.43], [4.74, 3.04, 26.15], [5.02, 0.71, 25.38], [3.0, 3.14, 27.87], [1.95, 5.21, 27.12], [1.2, 1.54, 28.35], [4.91, 10.48, 6.9], [3.31, 7.71, 6.9], [2.75, 5.54, 7.54], [5.47, 8.32, 7.55], [0.58, 6.16, 8.13], [2.16, 8.94, 8.13], [3.32, 6.17, 10.64], [4.9, 8.95, 10.64], [0.0, 5.56, 11.25], [2.74, 8.34, 11.25], [2.17, 10.51, 11.87], [0.57, 7.73, 11.87], [4.91, 10.51, 14.4], [3.31, 7.73, 14.4], [2.74, 5.56, 15.02], [0.0, 8.34, 15.02], [0.57, 6.17, 15.64], [2.17, 8.95, 15.64], [3.31, 6.17, 18.17], [4.91, 8.95, 18.17], [0.0, 5.56, 18.79], [2.74, 8.34, 18.79], [2.17, 10.51, 19.41], [0.57, 7.73, 19.41], [4.91, 10.51, 21.95], [3.31, 7.73, 21.95], [2.74, 5.55, 22.56], [5.48, 8.32, 22.62], [0.56, 6.14, 23.24], [2.21, 8.91, 23.28], [3.27, 5.76, 25.01], [5.34, 9.53, 25.39], [-0.09, 5.31, 25.64], [3.68, 7.96, 25.32], [2.16, 8.44, 27.23], [4.9, 6.42, 28.49], [0.7, 7.15, 44.3], [3.38, 7.88, 44.18], [3.36, 11.06, 43.67], [0.52, 0.71, 43.62], [1.89, 5.05, 43.0], [4.73, 3.0, 42.72], [0.79, 9.3, 42.6], [4.72, 6.35, 42.0], [3.58, 9.08, 41.78], [2.03, 1.92, 41.67], [4.81, 0.44, 40.89], [3.25, 4.38, 40.75], [2.06, 7.11, 40.57], [0.56, 4.24, 40.07], [2.2, 10.43, 39.7], [4.96, 8.35, 39.42], [0.9, 1.68, 38.96], [3.59, 2.42, 38.8], [3.59, 5.5, 38.22], [0.9, 6.25, 38.06], [4.99, 10.69, 37.6], [2.25, 8.6, 37.34], [0.54, 3.67, 36.97], [2.11, 0.79, 36.52], [3.23, 3.51, 36.25], [4.84, 7.5, 36.13], [2.03, 5.97, 35.37], [3.64, 9.97, 35.25], [4.76, 1.57, 34.98], [0.85, 9.81, 34.53], [4.62, 4.88, 34.16], [1.88, 2.79, 33.89], [0.49, 7.27, 33.43], [3.28, 7.99, 33.27], [3.28, 11.02, 32.61], [0.5, 0.61, 32.52], [1.97, 5.21, 32.13], [4.73, 3.02, 31.94], [0.84, 9.17, 31.34], [4.81, 6.31, 31.02], [3.65, 9.0, 30.62], [1.99, 2.05, 30.7], [4.82, 0.56, 29.8], [3.34, 4.27, 29.99], [2.08, 6.84, 29.16], [0.2, 3.92, 28.32], [2.18, 10.38, 28.76], [5.06, 8.8, 27.78]], "largest_force_eV_per_A": 0.076}, "notes_on_the_results": {"warnings": ["The Fermi level has reached r²SCAN's own valence band, whose carriers hold it back, so the barriers are less sure. The edges are read just behind the relaxed atoms.", "The joined cell has rearranged, moving an atom of S in PdS₂ by 2.3 Å, and another search could end elsewhere.", "The crystals have begun to react or mix, and the values include that. These atoms have lost at least half of their shortest bonds to their own crystal, and are bonded to the other: 2 S of PdS₂ (from S to Zr) and 2 S of PdS₂ (from Pd to Zr)."]}, "run_times": ["structure search with the learned potential PET-MAD and D3 (120 atoms): 403 s on 16 vCPUs (AMD EPYC).", "r²SCAN+rVV10 potentials and edges of a bulk crystal in our DFT code (12 atoms): 5 s on 16 vCPUs (AMD EPYC).", "HSE06 band edges of a bulk crystal in our DFT code (12 atoms): 8 s on 16 vCPUs (AMD EPYC).", "r²SCAN+rVV10 relaxation of a slab in our DFT code, 3 runs (48 to 120 atoms): 78 to 522 s each on 16 vCPUs (AMD EPYC, Intel Xeon).", "r²SCAN+rVV10 single point of a slab in our DFT code, 3 runs (48 to 120 atoms): 100 to 650 s each on 16 vCPUs (Intel Xeon)."]}